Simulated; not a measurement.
{"property": "how strain changes a point defect's energies", "host": "diamond", "formula": "C", "defect": "Be on a site of C paired with Mg on a site of C", "symbol": "Be_C–Mg_C", "method": "Plane-wave PAW DFT, in a supercell of 256 sites with one k-point away from Γ, Gaussian smearing of 0.01 eV and no symmetry, at 0 K and without vibrations, dispersion or spin–orbit coupling. Each charge starts from its own lowest site, structure and spin, which a search of many sites, rebonded shapes and random moves had found in r²SCAN and HSE06, without strain and with an older build. HSE06 relaxed the atoms to 0.005 eV/Å without strain, and to 0.01 at each strain of the series. DD-r²SCAN and r²SCAN each moved the atoms again, without strain. Each method has its own lattice and elastic constants, and its cutoff's middle is 390 eV in HSE06, 450 eV in DD-r²SCAN and 450 eV in r²SCAN. DD-r²SCAN is a dielectric-dependent global hybrid on r²SCAN, whose 17.3% of exact exchange is the inverse of r²SCAN's optical permittivity. G₀W₀ gives only the slope of the host's gap, on r²SCAN's orbitals and lattice and among 6×6×6 k-points. Each relaxed cell was searched for lower electronic states, with an open shell's net spin held. A strained one starts from the unstrained structure and magnetic order, so another form may come lower under strain. Dipoles come from the stress less the perfect supercell's, averaged over the defect's own symmetry. Charged formation energies have Kumagai and Oba's correction, with r²SCAN's static permittivity and its slope in the strain. Their dipoles take the band edge's own slope, in place of the program's estimated offset.", "known_error": "Against measurements, and as a share of their mean size, HSE06 missed the volumes of 12 dopants in Si, Ge, GaAs and diamond by 20% on average, the pressure shifts of 16 levels in Si, Ge, GaAs and InP by 19%, and the traceless dipoles of 6 defects in Si and diamond by 26%, with every clear sign right. Most of those levels' shifts are largely the band's own. No other host was checked, and so no oxide or nitride.", "definitions": "Strain and stress are positive in tension. The conventional cell's a lies along x and its b in the plane of x and y, and tensors are listed as xx, yy, zz, yz, xz and xy. The elastic dipole is minus the formation energy's slope in the strain, with the atoms' chemical potentials fixed. The relaxation volume is that energy's slope in the pressure, where 1 Å³ is 6.24 meV/GPa. It's the crystal's change of volume at a fixed number of sites. An atom's listed neighbours are only its nearest, and may leave out bonds that are over about a tenth longer. A charged defect's values depend on where its electrons go, and have the Fermi level tied to the valence band's top unless they name the conduction band. Where a strain splits either edge, dipoles and slopes take its mean, while the series takes the highest valence state and the lowest conduction one. Under biaxial strain the crystal is a film on the named plane with a free face, and under uniaxial stress a bar along the named direction with free sides, both by linear elasticity. Slopes are for the printed orientation under each equivalent plane or direction. The series takes at each sign the one that lowers the energy most, as if the defect could turn. Each charge is oriented and turned by itself, so the difference of two charges' printed slopes needn't be a level's.", "notes": ["By the search it can also take the charge +1, at which it wasn't strained."], "host_crystal": {"space_group": "Fd-3m", "a_b_c_Å": {"HSE06": [3.545, 3.545, 3.545], "DD-r²SCAN": [3.546, 3.546, 3.546], "r²SCAN": [3.56, 3.56, 3.56]}, "volume_per_atom_Å3": {"HSE06": 5.57, "DD-r²SCAN": 5.57, "r²SCAN": 5.64}, "bulk_modulus_GPa": {"HSE06": 471, "DD-r²SCAN": 471, "r²SCAN": 451}, "elastic_constants_in_HSE06_GPa": {"C11": 1138, "C12": 137, "C44": 609}, "band_gap_eV": {"HSE06": 5.33, "DD-r²SCAN": 5.62, "r²SCAN": 4.36}, "gap_under_pressure_meV_per_GPa": {"HSE06": 5.3, "DD-r²SCAN": 5.4, "r²SCAN": 5.1, "G₀W₀": 6.2}, "dipole_to_add_per_unit_charge_for_the_conduction_band_in_HSE06_eV": [2.5, 2.5, 2.5, 0.0, 0.0, 0.0]}, "states": [{"charge": 0, "net_spin_μB": 2, "structure_in_HSE06": {"point_group_within_0.04_Å": "3m", "in_words": "One Mg has 1 Be at 1.90 Å, 3 C at 2.00 Å and 3 C at 2.17 Å, and lies 0.58 Å from a site of C, which in the perfect crystal has 4 neighbours at a mean 1.53 Å. One Be lies between the sites, with 3 C at 1.63 Å, 3 C at 1.88 Å and 1 Mg at 1.90 Å. A site of C, which in the perfect crystal has 4 neighbours at a mean 1.53 Å, is empty, with 1 Mg at 0.96 Å and 3 C at 1.66 Å from its middle. The largest moments, in μB, are 0.36 on C, 0.36 on C, 0.36 on C and 0.12 on Mg.", "nearest_atoms_Å": ["Mg -0.55 0.55 -0.55", "Be 0.54 -0.54 0.54", "C 0.95 -0.95 -0.98", "C -0.98 -0.95 0.95", "C 0.95 0.98 0.95", "C 1.81 -1.81 -0.02", "C -0.02 -1.81 1.81", "C 1.81 0.02 1.81", "C 0.11 1.88 -1.88", "C -1.88 -0.11 -1.88", "C -1.88 1.88 0.11"]}, "Bader_charges_and_volumes_in_HSE06": "Mg +1.62 e and 4.0 Å³; Be +1.64 e and 1.2 Å³", "elastic_dipole_eV": {"HSE06": [30.5, 30.5, 30.5, 3.8, -3.8, 3.8], "DD-r²SCAN": [30.6, 30.6, 30.6, 3.7, -3.7, 3.7], "r²SCAN": [29.8, 29.8, 29.8, 3.9, -3.9, 3.9]}, "relaxation_volume_Å3": {"HSE06": 10.4, "DD-r²SCAN": 10.4, "r²SCAN": 10.6}, "slopes_of_the_formation_energy": {"meV_per_%_of_biaxial_strain": {"(0 0 1), (0 1 0), (1 0 0)": {"HSE06": -537, "DD-r²SCAN": -544, "r²SCAN": -532}}, "meV_per_%_of_strain_under_uniaxial_stress": {"[1 1 0], [1 0 -1], [0 1 1]": {"HSE06": -304, "DD-r²SCAN": -306, "r²SCAN": -302}, "[1 -1 0], [1 0 1], [0 1 -1]": {"HSE06": -228, "DD-r²SCAN": -232, "r²SCAN": -223}}}}, {"charge": -1, "net_spin_μB": 1, "structure_in_HSE06": {"point_group_within_0.04_Å": "m", "in_words": "One Mg has 1 Be at 1.90 Å, 3 C at 1.93 to 2.00 Å and 3 C at 2.19 to 2.21 Å, and lies 0.52 Å from a site of C, which in the perfect crystal has 4 neighbours at a mean 1.53 Å. One Be lies between the sites, with 3 C at 1.61 to 1.62 Å, 1 Mg at 1.90 Å and 3 C at 1.91 Å. A site of C, which in the perfect crystal has 4 neighbours at a mean 1.53 Å, is empty, with 1 Mg at 1.02 Å and 3 C at 1.66 Å from its middle. The largest moments, in μB, are 0.38 on C.", "nearest_atoms_Å": ["Mg 0.58 0.55 0.55", "Be -0.55 -0.53 -0.53", "C -0.97 0.96 -0.97", "C -0.97 -0.97 0.96", "C 0.95 -0.97 -0.97", "C -0.01 -1.83 -1.83", "C -1.84 0.01 -1.83", "C -1.84 -1.83 0.01", "C 1.82 1.87 -0.13", "C 1.82 -0.13 1.87", "C -0.15 1.87 1.87"]}, "Bader_charges_and_volumes_in_HSE06": "Mg +1.62 e and 4.0 Å³; Be +1.63 e and 1.3 Å³", "elastic_dipole_eV": {"HSE06": [27.4, 33.4, 33.4, -8.7, -4.2, -4.2], "DD-r²SCAN": [27.3, 33.5, 33.5, -8.8, -4.2, -4.2], "r²SCAN": [26.6, 32.5, 32.5, -8.6, -4.3, -4.3]}, "relaxation_volume_Å3": {"HSE06": 10.7, "DD-r²SCAN": 10.7, "r²SCAN": 10.9}, "relaxation_volume_with_the_Fermi_level_at_the_conduction_band_Å3": {"HSE06": 9.8, "DD-r²SCAN": 9.8, "r²SCAN": 10.0}, "slopes_of_the_formation_energy": {"meV_per_%_of_biaxial_strain": {"(0 0 1), (0 1 0)": {"HSE06": -527, "DD-r²SCAN": -534, "r²SCAN": -521}, "(1 0 0)": {"HSE06": -601, "DD-r²SCAN": -609, "r²SCAN": -593}}, "meV_per_%_of_strain_under_uniaxial_stress": {"[1 1 0], [1 0 1]": {"HSE06": -219, "DD-r²SCAN": -222, "r²SCAN": -214}, "[1 -1 0], [1 0 -1]": {"HSE06": -303, "DD-r²SCAN": -307, "r²SCAN": -300}, "[0 1 1]": {"HSE06": -209, "DD-r²SCAN": -212, "r²SCAN": -206}, "[0 1 -1]": {"HSE06": -386, "DD-r²SCAN": -390, "r²SCAN": -379}}}}, {"charge": -2, "net_spin_μB": 0, "structure_in_HSE06": {"point_group_within_0.04_Å": "3m", "in_words": "One Mg has 1 Be at 1.91 Å, 3 C at 1.92 Å and 3 C at 2.25 Å, and lies 0.45 Å from a site of C, which in the perfect crystal has 4 neighbours at a mean 1.53 Å. One Be lies between the sites, with 3 C at 1.61 Å and 1 Mg at 1.91 Å. A site of C, which in the perfect crystal has 4 neighbours at a mean 1.53 Å, is empty, with 1 Mg at 1.09 Å and 3 C at 1.66 Å from its middle.", "nearest_atoms_Å": ["Mg -0.58 -0.58 0.58", "Be 0.53 0.53 -0.53", "C -0.94 0.99 -0.99", "C 0.99 -0.94 -0.99", "C 0.99 0.99 0.94", "C -1.82 0.18 1.82", "C -1.82 -1.82 -0.18", "C 0.18 -1.82 1.82"]}, "Bader_charges_and_volumes_in_HSE06": "Mg +1.62 e and 3.9 Å³; Be +1.63 e and 1.3 Å³", "elastic_dipole_eV": {"HSE06": [33.0, 33.0, 33.0, 7.9, 7.9, -7.9], "DD-r²SCAN": [33.0, 33.0, 33.0, 8.0, 8.0, -8.0], "r²SCAN": [32.1, 32.1, 32.1, 7.8, 7.8, -7.8]}, "relaxation_volume_Å3": {"HSE06": 11.2, "DD-r²SCAN": 11.2, "r²SCAN": 11.4}, "relaxation_volume_with_the_Fermi_level_at_the_conduction_band_Å3": {"HSE06": 9.5, "DD-r²SCAN": 9.5, "r²SCAN": 9.7}, "slopes_of_the_formation_energy": {"meV_per_%_of_biaxial_strain": {"(0 0 1), (0 1 0), (1 0 0)": {"HSE06": -581, "DD-r²SCAN": -588, "r²SCAN": -572}}, "meV_per_%_of_strain_under_uniaxial_stress": {"[1 1 0], [1 0 -1], [0 1 -1]": {"HSE06": -208, "DD-r²SCAN": -210, "r²SCAN": -204}, "[1 -1 0], [0 1 1], [1 0 1]": {"HSE06": -367, "DD-r²SCAN": -372, "r²SCAN": -361}}}}], "levels": [{"transition": "(0/-1)", "above_the_valence_band_eV": {"HSE06": 2.31, "DD-r²SCAN": 2.45, "r²SCAN": 1.83}, "growth_of_its_distance_from_the_valence_band_meV_per_GPa": {"HSE06": 2, "DD-r²SCAN": 2, "r²SCAN": 2}, "growth_of_its_distance_from_the_conduction_band_meV_per_GPa": {"HSE06": 4, "DD-r²SCAN": 4, "r²SCAN": 4}}, {"transition": "(-1/-2)", "above_the_valence_band_eV": {"HSE06": 3.15, "DD-r²SCAN": 3.27, "r²SCAN": 2.7}, "growth_of_its_distance_from_the_valence_band_meV_per_GPa": {"HSE06": 4, "DD-r²SCAN": 3, "r²SCAN": 3}, "growth_of_its_distance_from_the_conduction_band_meV_per_GPa": {"HSE06": 2, "DD-r²SCAN": 2, "r²SCAN": 2}}], "agreement_of_the_methods": "Each of the defect's volumes and slopes has 3 methods. Of the 17 that aren't close to zero, they agree on every sign, and their range is a median 3% of the largest size. They agree on the order of the charges' volumes.", "series_in_HSE06": {"hydrostatic_pressure": {"volume_change_%": [-1.5, 0.0, 1.5], "pressure_GPa": [7.27, 0.0, -6.85], "band_gap_eV": [5.365, 5.327, 5.29], "charge_0": {"change_in_formation_energy_meV": [459, 0, -456], "mean_distance_from_Mg_to_its_1_nearest_Be_Å": [1.886, 1.895, 1.903], "mean_distance_from_Be_to_its_3_nearest_C_Å": [1.62, 1.627, 1.633]}, "charge_-1": {"change_in_formation_energy_meV": [472, 0, -470], "mean_distance_from_Mg_to_its_1_nearest_Be_Å": [1.892, 1.901, 1.909], "mean_distance_from_Be_to_its_3_nearest_C_Å": [1.61, 1.616, 1.623]}, "charge_-2": {"change_in_formation_energy_meV": [498, 0, -496], "mean_distance_from_Mg_to_its_1_nearest_Be_Å": [1.902, 1.912, 1.921], "mean_distance_from_Be_to_its_3_nearest_C_Å": [1.6, 1.607, 1.613]}, "(0/-1)_above_the_valence_band_eV": [2.326, 2.313, 2.299], "(-1/-2)_above_the_valence_band_eV": [3.172, 3.147, 3.12]}, "biaxial_strain_on_(0 0 1)_unless_another_is_named": {"strain_%": [-2.0, -1.0, 0.0, 1.0, 2.0], "stress_GPa": [-26.75, -12.89, 0.0, 11.97, 23.08], "volume_change_per_unit_strain": 1.76, "band_gap_eV": [5.068, 5.2, 5.327, 4.951, 4.59], "rise_of_the_valence_top_beyond_its_mean_slope_meV": [146, 69, 0, 130, 254], "what_spin–orbit_coupling_would_add_to_that_rise_meV": [0, 0, 0, -5, -5], "charge_0": {"change_in_formation_energy_meV": [1031, 526, 0, -547, -1114], "mean_distance_from_Mg_to_its_1_nearest_Be_Å": [1.877, 1.886, 1.895, 1.904, 1.914], "mean_distance_from_Be_to_its_3_nearest_C_Å": [1.611, 1.619, 1.627, 1.635, 1.643]}, "charge_-1": {"plane": ["(0 0 1)", "(0 0 1)", null, "(1 0 0)", "(1 0 0)"], "change_in_formation_energy_meV": [804, 422, 0, -738, -1482], "mean_distance_from_Mg_to_its_1_nearest_Be_Å": [1.879, 1.89, 1.901, 1.91, 1.92], "mean_distance_from_Be_to_its_3_nearest_C_Å": [1.601, 1.609, 1.616, 1.625, 1.633]}, "charge_-2": {"change_in_formation_energy_meV": [842, 436, 0, -851, -1707], "mean_distance_from_Mg_to_its_1_nearest_Be_Å": [1.89, 1.901, 1.912, 1.923, 1.936], "mean_distance_from_Be_to_its_3_nearest_C_Å": [1.591, 1.599, 1.607, 1.615, 1.623]}, "(0/-1)_above_the_valence_band_eV": [2.087, 2.209, 2.313, 2.122, 1.945], "(-1/-2)_above_the_valence_band_eV": [3.184, 3.161, 3.147, 3.034, 2.922]}, "uniaxial_stress_along_[1 1 0]_unless_another_is_named": {"strain_%": [-1.0, 0.0, 1.0], "stress_GPa": [-12.67, 0.0, 11.93], "volume_change_per_unit_strain": 0.87, "band_gap_eV": [5.246, 5.327, 5.129], "rise_of_the_valence_top_beyond_its_mean_slope_meV": [52, 0, 63], "what_spin–orbit_coupling_would_add_to_that_rise_meV": [-4, 0, -4], "charge_0": {"direction": ["[1 -1 0]", null, "[1 1 0]"], "change_in_formation_energy_meV": [223, 0, -311], "mean_distance_from_Mg_to_its_1_nearest_Be_Å": [1.889, 1.895, 1.898], "mean_distance_from_Be_to_its_3_nearest_C_Å": [1.625, 1.627, 1.634]}, "charge_-1": {"direction": ["[0 1 1]", null, "[0 1 -1]"], "change_in_formation_energy_meV": [152, 0, -451], "mean_distance_from_Mg_to_its_1_nearest_Be_Å": [1.896, 1.901, 1.904], "mean_distance_from_Be_to_its_3_nearest_C_Å": [1.615, 1.616, 1.623]}, "charge_-2": {"direction": ["[1 1 0]", null, "[1 -1 0]"], "change_in_formation_energy_meV": [97, 0, -497], "mean_distance_from_Mg_to_its_1_nearest_Be_Å": [1.904, 1.912, 1.915], "mean_distance_from_Be_to_its_3_nearest_C_Å": [1.605, 1.607, 1.613]}, "(0/-1)_above_the_valence_band_eV": [2.241, 2.313, 2.173], "(-1/-2)_above_the_valence_band_eV": [3.092, 3.147, 3.1]}}, "run_times": ["HSE06 relaxation and search for lower states of the perfect supercell, in the DFT code (256 atoms): 571 s on 8 vCPUs (AMD EPYC).", "HSE06 relaxation and search for lower states, in the DFT code, 3 runs (256 atoms): 24 to 28 s each on one H100.", "HSE06 relaxations and searches for lower states under strain of the perfect supercell, in the DFT code, 5 runs (256 atoms): 35 to 60 s each on one H200.", "HSE06 relaxations and searches for lower states under strain of the perfect supercell, in the DFT code, 2 runs (256 atoms): 37 to 60 s each on one H100.", "HSE06 relaxations and searches for lower states under strain, in the DFT code, 3 runs (256 atoms): 135 to 168 s each on one H100.", "DD-r²SCAN relaxation and search for lower states of the perfect supercell, in the DFT code (256 atoms): 37 s on one H200.", "DD-r²SCAN relaxation and search for lower states, in the DFT code, 3 runs (256 atoms): 33 to 34 s each on one H100.", "r²SCAN relaxation and search for lower states of the perfect supercell, in the DFT code (256 atoms): 114 s on 8 vCPUs (AMD EPYC).", "r²SCAN relaxation and search for lower states, in the DFT code, 3 runs (256 atoms): 132 to 233 s each on 8 vCPUs (AMD EPYC 9755)."]}